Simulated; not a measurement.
{"film": "amorphous Ga–Zn oxide (Ga:Zn = 2:1)", "defect": "one H in an oxygen vacancy", "series": "Single H atoms in oxygen vacancies in amorphous Ga–Zn oxide (Ga:Zn = 2:1), from site to site", "method": "Plane-wave PAW DFT in our DFT code, at the one k-point (¼, ¼, ¼) and at the film's own fixed lattice. r²SCAN found the structures, with the middle of a smooth cutoff at 330 eV in the searches and then at 540 eV. HSE06, DD-PBE0 and HISS are single points at those structures, at 510 eV. DD-PBE0 has 1/ε∞ = 0.313 of exact exchange, by the film's calculated ε∞, and HISS is a double range-separated hybrid. An even number of electrons was relaxed without spin, and then tested for a lower magnetic state in r²SCAN, but in the hybrids only at saddles with a narrow gap. \"HSE06, relaxed\" is no single point, but has each structure converged again in HSE06. At each charge DFT relaxed starting structures about the site, and for a full shell that stayed there a learned potential proposed more. The lowest form at the site was taken, which needn't be the lowest in the cell. Where hops were searched, it then settled, step by step, into any lower minimum that it reaches with its electrons kept, either over less than 0.2 eV or, if that minimum is no hop away, by a way no higher than its lowest hop. Values are for the settled form unless they say otherwise. Only forms with the H on metal were searched, and a hydroxyl beside trapped electrons may lie lower. Further electrons count as the defect's if a metal within 4.2 Å of the H has a good share of them, so their trap may be a new bond beside it. Some starts at −1 moved metals or an O by 1 to 3 Å to make room for one, and how fast such a form arises is unknown. The learned potential followed up only the first round of those starts, and only where that gave a new or lower form. A hop moves an O or H by over 1.5 Å to another site, or changes what an H is bonded to. It keeps any trapped electrons at every minimum and saddle on its way, and in r²SCAN has a barrier back of at least 0.15 eV. Its barrier is r²SCAN's highest saddle over the start, with no zero-point energy or correction for images. Where it has several, those within 0.1 eV of that one were tested too, and some lower ones, as where its prefactor is large. Its rate adds the waiting time over any of them that lengthens the wait by a quarter or more in some method. An untested one may still be the slowest. A rate is along that one way, and counts no time in any minimum but the start. A hop's end may fall further. A single hop may be undone, so these aren't the activation energies of diffusion. Climbing-image nudged elastic bands (NEBs) ran towards the likeliest neighbouring minima. A saddle was sought at each hump, and any that converged was relaxed down both sides, until saddles, or NEBs with no hump, joined the two ends, or a few rounds had run. The lowest hops found are given, with each sort of end in turn. Rates are from harmonic transition-state theory with quantum modes and no thermal expansion, times Skodje and Truhlar's tunnelling factor for a parabolic barrier. A prefactor is one saddle's rate divided by exp(−barrier/kT), so it includes the zero-point energy, which the barrier leaves out. Every method's rate has r²SCAN's prefactor, in which any other mode within 15 cm⁻¹ of zero counts as 15. The modes are the whole cell's, at the lower cutoff. Structures and charges are r²SCAN's. In, Ga and Zn count as bonded to O within 2.65, 2.35 and 2.5 Å, and to H within 2.45, 2.2 and 2.25. A bond to O is broken or made if it passes that by 0.15 Å on both sides. Coordinates are in Å from the O, the vacant site, the H or the middle of two H.", "film's_making": "The film is modelled by 8 cubic, periodic and stoichiometric cells of 168 atoms, with no surface and no hydrogen of their own. A learned potential cooled each from a melt, at 10 K/ps from 1,900 to 700 K, at no pressure. r²SCAN relaxed the cells to zero pressure, though a cube keeps a shear stress of about 1 GPa, and aged them: it put a vacancy (neutral, and +2) or a proton at each O, or a hydride beside each metal atom, relaxed, undid that and relaxed again, and kept any form that was over 0.04 eV lower with no O–O or metal–metal bond. A wider search can still find lower ones. A sputtered or ALD film isn't made so, and its structure may differ.", "known_errors": "At 34 sites r²SCAN's search was repeated with twice the effort and another seed. Of their 50 lowest barriers, 37 stayed within 0.05 eV. The rest moved by a median of 24%, and three several-fold, mostly as the defect began in another form. At the full cutoff and with opposite finite differences, 12 hops' r²SCAN prefactors moved by 0.08 of a decade (root mean square; 20%), but the harmonic approximation itself wasn't tested. Converged again in cells eight times as large, in r²SCAN at the lower cutoff, 61 barriers moved by 0.10 eV (root mean square; 12% of their mean), and most where the defect rearranges the film widely. Nine more had saddles whose filled level lay over r²SCAN's conduction edge or within 0.3 eV of it, and at least four of those ionised. Even with their electrons kept at the defect, the nine fell by 25% on average (17% in HSE06 at those structures), and two by over 75%. At the same structures, 31 r²SCAN barriers differed in VASP by 0.05 eV (root mean square; 6%). Against the RPA at the same structures, 36 barriers of defects with H were on average 12% lower in r²SCAN, and 7 to 8% in HSE06 and DD-PBE0, while HISS's scattered by 12%. For 24 of bare vacancies, the root mean square difference was 5% in HSE06 and DD-PBE0, 10% in r²SCAN and 14% in HISS.", "lab_check": "We found no measured barrier or rate that is known to be this defect's, so these values are unchecked. Models of films' anneals and transistors' drift that were built on like calculations have missed their tests against measurements.", "cell": {"atoms": "Ga48 Zn24 O96", "side_Å": 12.84, "film's_density_g/cm³": 5.08}, "site": "cell 6, site 108 (Ga2Zn), an O that was chosen at random, apart from its cell's others", "charges": [{"charge": "+1", "start": {"vacant_O_site_in_the_perfect_film": {"its_metals_(and_how_many_O_each_has)": "Ga at 1.83 Å (4 O), Zn at 1.93 Å (4 O), Ga at 2.10 Å (5 O)", "Bader_charge_e": -1.3, "electron's_potential_energy_over_the_mean_at_O_eV": 0.52}, "hydrogen_is": "H on metal", "hydrogen": [{"nearest_O_Å": 2.594, "its_metals": "Ga at 1.65 Å (3 O), Zn at 1.84 Å (3 O)", "Bader_charge_e": -0.44}]}, "search": "36 relaxations at neighbouring places, 27 NEBs and 33 saddles", "hops": [{"hop": "H moves among the metals", "saddles_on_the_way": 1, "H_moves_Å": [1.7], "film's_change": {"furthest_move": "O by 1.17 Å", "move_over_0.5_Å": "4 O, 2 Ga and 2 Zn", "bonds_broken": "1 Ga–O and 1 Zn–O", "bonds_made": "2 Ga–O and 1 Zn–O"}, "saddle": {"its_unstable_mode_moves_most": "Ga", "hydrogen": [{"nearest_O_Å": 2.347, "its_metals": "Ga at 1.66 Å (3 O), Ga at 1.96 Å (3 O)", "Bader_charge_e": -0.46}], "atoms_within_3.5_Å_of_the_moving_H_xyz": "H 0.00 0.00 0.00; Ga -0.99 1.22 -0.55; Ga 1.89 0.13 -0.50; O 1.01 -0.01 -2.12; O 1.94 1.28 0.85; O -2.47 0.12 -0.25; O -0.78 2.57 0.67; Zn 0.35 1.90 2.02; Ga -2.36 -1.76 -0.19; Zn 0.33 -1.91 -2.30; O -1.62 -2.21 1.49; O -1.49 2.03 -2.18; O -1.46 -2.58 -1.61", "imaginary_wavenumber_cm⁻¹": 33}, "end": {"hydrogen_is": "H on metal", "hydrogen": [{"nearest_O_Å": 2.382, "its_metals": "Ga at 1.57 Å (3 O)", "Bader_charge_e": -0.42}]}, "end_over_the_start_eV": {"r²SCAN": 1.13, "HSE06": 1.14, "DD-PBE0": 1.13, "HISS": 1.15, "HSE06, relaxed": 1.14}, "barrier_eV": {"r²SCAN": 1.44, "HSE06": 1.46, "DD-PBE0": 1.49, "HISS": 1.55}, "barrier's_range_across_methods": {"eV": 0.11, "percent_of_their_mean": 8}, "zero-point_change_eV": -0.01, "rates": {"100 °C": {"prefactor_THz": 12.0, "log10_of_the_rate_per_second": {"r²SCAN": -6.3, "HSE06": -6.7, "DD-PBE0": -7.1, "HISS": -7.9}, "range_in_decades": 1.5, "H's_rate_over_D's": 1.0}, "250 °C": {"prefactor_THz": 12.0, "log10_of_the_rate_per_second": {"r²SCAN": -0.8, "HSE06": -1.0, "DD-PBE0": -1.3, "HISS": -1.9}, "range_in_decades": 1.1, "H's_rate_over_D's": 1.0}, "400 °C": {"prefactor_THz": 12.0, "log10_of_the_rate_per_second": {"r²SCAN": 2.3, "HSE06": 2.1, "DD-PBE0": 1.9, "HISS": 1.5}, "range_in_decades": 0.8, "H's_rate_over_D's": 1.0}}, "notes": ["At the saddle, a run in relaxed HSE06 failed."]}, {"hop": "from H on metal to a hydroxyl", "saddles_on_the_way": 1, "H_moves_Å": [3.0], "film's_change": {"furthest_move": "O by 0.78 Å", "move_over_0.5_Å": "2 O and 1 Zn", "bonds_broken": "1 Zn–O", "bonds_made": "1 Zn–O"}, "saddle": {"its_unstable_mode_moves_most": "H", "hydrogen": [{"nearest_O_Å": 1.388, "next_O_Å": 2.68, "between_those_O_Å": 3.05, "nearest_O's_metals": "Ga at 1.83 Å (4 O), Ga at 1.86 Å (4 O)", "its_metals": "Ga at 1.85 Å (3 O), Zn at 2.10 Å (3 O)", "Bader_charge_e": 0.05}], "atoms_within_3.5_Å_of_the_moving_H_xyz": "H 0.00 0.00 0.00; O -0.06 -1.18 0.73; Ga 0.65 1.71 -0.31; Zn -0.59 -0.10 -2.01; Ga -1.11 -0.80 2.17; O 0.96 -1.28 -2.15; O 2.37 1.08 -0.83; Ga 0.49 -2.91 0.28; O -2.59 0.19 1.47; O -2.49 -0.51 -1.65; Ga 2.56 -0.37 -1.98; O 0.80 3.05 0.94; Ga -3.27 0.47 -0.27; O -0.18 2.82 -1.74; O 2.76 -1.70 1.26", "imaginary_wavenumber_cm⁻¹": 1213}, "end": {"hydrogen_is": "a hydroxyl", "hydrogen": [{"nearest_O_Å": 1.055, "next_O_Å": 1.46, "between_those_O_Å": 2.46, "nearest_O's_metals": "Ga at 1.89 Å (4 O), Ga at 1.89 Å (4 O)", "Bader_charge_e": 0.65}], "trapped_electrons": {"of_the_highest_filled_level": "Ga with 3 O has 25% (and gains 0.74 e), Zn with 3 O has 21% (and gains 0.41 e)", "closest_of_those_metals": "Ga–Zn at 2.49 Å, against 3.08 in the perfect film"}}, "end_over_the_start_eV": {"r²SCAN": 0.4, "HSE06": 0.36, "DD-PBE0": 0.47, "HISS": 0.64, "HSE06, relaxed": 0.36}, "barrier_eV": {"r²SCAN": 1.44, "HSE06": 1.49, "DD-PBE0": 1.65, "HISS": 1.91, "HSE06, relaxed": 1.49}, "barrier's_range_across_methods": {"eV": 0.47, "percent_of_their_mean": 29}, "zero-point_change_eV": -0.15, "rates": {"100 °C": {"prefactor_THz": 1700.0, "log10_of_the_rate_per_second": {"r²SCAN": -4.2, "HSE06": -4.8, "DD-PBE0": -7.1, "HISS": -10.6, "HSE06, relaxed": -4.9}, "range_in_decades": 6.3, "H's_rate_over_D's": 3.7}, "250 °C": {"prefactor_THz": 390.0, "log10_of_the_rate_per_second": {"r²SCAN": 0.7, "HSE06": 0.3, "DD-PBE0": -1.3, "HISS": -3.8, "HSE06, relaxed": 0.2}, "range_in_decades": 4.5, "H's_rate_over_D's": 2.2}, "400 °C": {"prefactor_THz": 220.0, "log10_of_the_rate_per_second": {"r²SCAN": 3.5, "HSE06": 3.2, "DD-PBE0": 2.0, "HISS": 0.0, "HSE06, relaxed": 3.2}, "range_in_decades": 3.5, "H's_rate_over_D's": 1.8}}}, {"hop": "from H on metal to a hydroxyl", "saddles_on_the_way": 1, "H_moves_Å": [2.6], "film's_change": {"furthest_move": "Zn by 0.40 Å"}, "saddle": {"its_unstable_mode_moves_most": "H", "hydrogen": [{"nearest_O_Å": 1.35, "next_O_Å": 2.97, "between_those_O_Å": 3.19, "nearest_O's_metals": "Ga at 1.88 Å (4 O), Ga at 1.91 Å (4 O), Ga at 2.23 Å (3 O)", "its_metals": "Ga at 1.75 Å (3 O), Zn at 1.82 Å (3 O)", "Bader_charge_e": -0.01}], "atoms_within_3.5_Å_of_the_moving_H_xyz": "H 0.00 0.00 0.00; O 0.15 1.33 -0.15; Ga 1.14 0.00 1.33; Zn -0.21 -1.77 -0.40; Ga -1.41 1.98 0.67; Ga 1.14 1.82 -1.71; O -2.68 0.61 1.11; O -0.85 -1.62 -2.39; O 2.77 -0.75 0.90; O -2.09 -2.29 -0.01; O 1.15 1.24 2.63; O 0.41 0.91 -3.08; O 1.29 -3.01 -0.48; Ga -2.84 -1.28 1.35", "imaginary_wavenumber_cm⁻¹": 1211}, "end": {"hydrogen_is": "a hydroxyl", "hydrogen": [{"nearest_O_Å": 0.973, "next_O_Å": 2.43, "between_those_O_Å": 2.81, "nearest_O's_metals": "Ga at 1.95 Å (4 O), Ga at 2.02 Å (4 O)", "Bader_charge_e": 0.57}], "trapped_electrons": {"of_the_highest_filled_level": "Ga with 2 O has 23% (and gains 0.83 e), Zn with 3 O has 16% (and gains 0.38 e)", "closest_of_those_metals": "Ga–Zn at 2.50 Å, against 3.08 in the perfect film"}}, "end_over_the_start_eV": {"r²SCAN": 1.01, "HSE06": 0.99, "DD-PBE0": 1.05, "HISS": 1.15}, "barrier_eV": {"r²SCAN": 1.75, "HSE06": 1.8, "DD-PBE0": 1.89, "HISS": 2.02, "HSE06, relaxed": 1.81}, "barrier's_range_across_methods": {"eV": 0.28, "percent_of_their_mean": 15}, "zero-point_change_eV": -0.08, "rates": {"100 °C": {"prefactor_THz": 640.0, "log10_of_the_rate_per_second": {"r²SCAN": -8.8, "HSE06": -9.6, "DD-PBE0": -10.7, "HISS": -12.5, "HSE06, relaxed": -9.6}, "range_in_decades": 3.7, "H's_rate_over_D's": 3.4}, "250 °C": {"prefactor_THz": 240.0, "log10_of_the_rate_per_second": {"r²SCAN": -2.4, "HSE06": -3.0, "DD-PBE0": -3.8, "HISS": -5.1, "HSE06, relaxed": -3.0}, "range_in_decades": 2.7, "H's_rate_over_D's": 2.1}, "400 °C": {"prefactor_THz": 170.0, "log10_of_the_rate_per_second": {"r²SCAN": 1.2, "HSE06": 0.7, "DD-PBE0": 0.1, "HISS": -0.9, "HSE06, relaxed": 0.7}, "range_in_decades": 2.1, "H's_rate_over_D's": 1.8}}, "notes": ["At the end, relaxing in HSE06 led to another structure, with a move of 0.6 Å, so that has no value."]}]}], "note_on_the_runs": "A run of rough relaxations has up to four, with the time of all and the steps of the longest.", "run_times": ["rough r²SCAN relaxations of a search, in our DFT code, 9 runs (168 atoms): 456 to 2,843 s each on 4 vCPUs (AMD EPYC, Intel Xeon).", "rough r²SCAN bands, with their saddles and descents, in our DFT code, 27 runs (168 atoms): 332 to 3,514 s each on 4 vCPUs (AMD EPYC, Intel Xeon).", "r²SCAN saddle search and single point, in our DFT code, 3 runs (168 atoms): 261 to 621 s each on 8 vCPUs (AMD EPYC, Intel Xeon).", "single points in HSE06, DD-PBE0, HISS, with the search for lower states, in our DFT code, 6 runs (168 atoms): 37 to 39 s each on one H100.", "r²SCAN relaxation and single point, in our DFT code, 3 runs (168 atoms): 161 to 594 s each on 8 vCPUs (AMD EPYC, Intel Xeon).", "HSE06 relaxation and single point, in our DFT code, 2 runs (168 atoms): 20 to 25 s each on one H100.", "the whole cell's rough r²SCAN force constants, by finite differences, in our DFT code, 4 runs (168 atoms): 153 to 186 s each on one H100.", "HSE06 saddle search and single point, in our DFT code, 2 runs (168 atoms): 24 to 29 s each on one H100.", "HSE06 relaxation and single point, in our DFT code (168 atoms): 706 s on 16 vCPUs (Intel Xeon 6975P-C)."]}